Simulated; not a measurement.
{"material": "perovskite CaTiO₃ with 3 Zr for Ti in 8 formula units, with its cations in a quasi-random order, stress-free", "wanted": "its energy against competing phases", "series": ["perovskite ATiO₃ with 3 Zr for Ti in 8 formula units, with its cations in a quasi-random order, stress-free: A changes", "perovskite CaTiO₃ with n times 1 Zr for Ti, with its cations in a quasi-random order, stress-free: the share changes", "perovskite CaTiO₃ with 3 M for Ti in 8 formula units, with its cations in a quasi-random order, stress-free: M changes"], "method": "Plane-wave PAW DFT in VASP 6.6.1 (a patched build, r10), at 0 K and without spin, in a neutral periodic cell, Ca₈Ti₅Zr₃O₂₄. It has a cutoff of 600 eV, mostly the GW potentials, a correction for Pulay stress, and 8 k-points, moved a quarter of a step off Γ. Its cations' order is the one in that cell whose pair correlations are nearest to a random alloy's. The learned potential PET-MAD searched for distortions from 34 shaken starts, and PBEsol relaxed its lowest 3 minima and went on from the lowest. As the cell repeats, its added Zr atoms form endless sheets of sites under 4 Å apart. Each functional relaxed the atoms and the lattice itself, and went on downhill wherever a vibration at Γ was unstable, alone or with a strain, whose stiffness was taken from the learned potential. So only distortions with this cell's period were tried. PBEsol then relaxed the cell again from forms in which some or all of its oppositely polarised chains of octahedra were made parallel. None ended in another form of this phase that was clearly lower. Each other phase has its own search and relaxations, in a cell and on a k-mesh of its own. HSE06's energies are for the r²SCAN+rVV10 structures, as PBEsol's on a fine k-mesh plus the hybrid's change from it on a coarse one.", "definitions": "A formula unit is that of the undoped host, CaTiO₃, with its share of any added or missing atoms. Energies have no zero-point or thermal part, and no surfaces. A cell's framework is the bonds of the cations on Ti's sites, up to 1.3 times each one's mean length. The cell counts as its phase while it keeps most of the ideal framework's bonds, gains few others, and keeps roughly its shape, so it may be tilted, distorted, or rebuilt around a dopant. Coordinations are Hoppe's effective ones. Other compounds of these elements, which weren't tried, may lie lower.", "known_errors": ["These energies have no check against measurements for such oxides.", "In four cases, finer k-meshes moved these energies by up to 1.5 meV per formula unit (6% of that difference), and HSE06's by up to 4 meV (1% of that one).", "A doped cell is one arrangement, and not an average over them. So the arrangement, and the cell's shape, can decide the sign of a change, and of a trend with the share.", "The learned potential slightly favours polar forms. Of the first 135 cells that were searched again from another seed, two ended lower, by 1 and 4 meV per formula unit. "], "a_formula_unit_could_split_into": {"perovskite CaTiO₃": 0.625, "perovskite CaZrO₃": 0.375}, "its energy over the compounds into which it could split, in meV per formula unit": {"r²SCAN+rVV10": 78.4, "PBEsol": 69.7, "LDA": 78.1, "HSE06": 75.5, "methods_agree_on_the_sign": "yes"}, "each_phase_in_r²SCAN+rVV10": {"perovskite": {"space_group": "P1", "a_b_c_A": [3.89, 3.88, 3.892], "volume_per_formula_unit_A3": 58.72, "mean_bond_A_and_coordination": {"Ca": [2.451, 7.1], "Zr": [2.075, 6.0], "Ti": [1.956, 5.6]}, "framework's_bonds": {"ideal": 48, "lost": 0, "new": 0}, "largest_shift_from_an_ideal_site_A": 0.7, "HSE06_gap_eV": 4.18}, "perovskite CaTiO₃": {"space_group": "Pnma", "a_b_c_A": [3.813, 3.813, 3.802], "volume_per_formula_unit_A3": 55.25, "mean_bond_A_and_coordination": {"Ca": [2.462, 7.7], "Ti": [1.953, 6.0]}, "framework's_bonds": {"ideal": 24, "lost": 0, "new": 0}, "largest_shift_from_an_ideal_site_A": 0.44, "HSE06_gap_eV": 3.97}, "perovskite CaZrO₃": {"space_group": "Pnma", "a_b_c_A": [4.003, 4.003, 3.995], "volume_per_formula_unit_A3": 63.97, "mean_bond_A_and_coordination": {"Ca": [2.438, 6.3], "Zr": [2.098, 6.0]}, "framework's_bonds": {"ideal": 24, "lost": 0, "new": 0}, "largest_shift_from_an_ideal_site_A": 0.65, "HSE06_gap_eV": 5.68}}, "run_times": ["a search with the learned potential PET-MAD, 3 runs (20 to 40 atoms): 64 to 208 s each on 16 vCPUs (AMD EPYC).", "PBEsol relaxation in VASP, 6 runs (40 atoms): 234 to 588 s each on 32 vCPUs (AMD EPYC, Intel Xeon).", "PBEsol forces on displaced atoms in VASP, 13 runs (40 atoms): 1,471 to 2,751 s each on 32 vCPUs (AMD EPYC, Intel Xeon).", "r²SCAN+rVV10 relaxation in VASP (40 atoms): 1,516 s on 32 vCPUs (AMD EPYC).", "PBEsol permittivity and Born charges by perturbation theory in VASP, 2 runs (40 atoms): 1,429 to 2,174 s each on 32 vCPUs (AMD EPYC).", "r²SCAN+rVV10 forces on displaced atoms in VASP, 7 runs (40 atoms): 1,205 to 2,021 s each on 32 vCPUs (AMD EPYC).", "r²SCAN+rVV10 relaxation under constant forces in VASP, 4 runs (40 atoms): 846 to 1,656 s each on 32 vCPUs (AMD EPYC, Intel Xeon).", "PBEsol relaxation under constant forces in VASP, 2 runs (40 atoms): 508 to 534 s each on 32 vCPUs (AMD EPYC, Intel Xeon).", "LDA relaxation in VASP (40 atoms): 551 s on 32 vCPUs (AMD EPYC).", "LDA forces on displaced atoms in VASP, 6 runs (40 atoms): 139 to 1,756 s each on 32 vCPUs (AMD EPYC, Intel Xeon).", "LDA permittivity and Born charges by perturbation theory in VASP (40 atoms): 1,274 s on 32 vCPUs (AMD EPYC).", "LDA relaxation under constant forces in VASP, 3 runs (40 atoms): 293 to 1,275 s each on 32 vCPUs (AMD EPYC, Intel Xeon).", "r²SCAN+rVV10 levels on a fine mesh in VASP (40 atoms): 1,026 s on 32 vCPUs (AMD EPYC).", "PBEsol levels on a fine mesh in VASP, 2 runs (40 atoms): 577 to 617 s each on 32 vCPUs (AMD EPYC).", "LDA levels on a fine mesh in VASP (40 atoms): 489 s on 32 vCPUs (AMD EPYC).", "HSE06 single point in VASP, 3 runs (20 to 40 atoms): 455 to 1,249 s each on 32 vCPUs (AMD EPYC).", "dielectric-dependent hybrid single point in VASP (40 atoms): 1,228 s on 32 vCPUs (AMD EPYC).", "PBEsol relaxation in VASP, 4 runs (20 atoms): 86 to 145 s each on 16 vCPUs (AMD EPYC, Intel Xeon).", "PBEsol forces on displaced atoms in VASP, 4 runs (20 atoms): 560 to 636 s each on 16 vCPUs (AMD EPYC).", "r²SCAN+rVV10 relaxation in VASP, 2 runs (20 atoms): 630 to 686 s each on 16 vCPUs (AMD EPYC).", "PBEsol permittivity and Born charges by perturbation theory in VASP, 2 runs (20 atoms): 764 to 872 s each on 16 vCPUs (AMD EPYC).", "r²SCAN+rVV10 forces on displaced atoms in VASP, 5 runs (20 atoms): 498 to 1,066 s each on 16 vCPUs (AMD EPYC, Intel Xeon).", "LDA relaxation in VASP, 2 runs (20 atoms): 141 to 154 s each on 16 vCPUs (AMD EPYC).", "LDA forces on displaced atoms in VASP, 3 runs (20 atoms): 151 to 623 s each on 16 vCPUs (AMD EPYC).", "PBEsol levels on a fine mesh in VASP, 2 runs (20 atoms): 107 to 126 s each on 16 vCPUs (AMD EPYC, Intel Xeon)."]}